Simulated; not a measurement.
{"material": "Im-3m Cs(100) on R-3m RbNdO₂(0001)", "family": "metals on semiconductors and insulators", "design": {"substrate": "RbNdO2", "film": "Cs", "fit": 1}, "method": "One abrupt interface between two stoichiometric slabs in vacuum, at 0 K, with the film strained to the substrate. Indices are on the axes of each space group's standard setting. Each crystal was relaxed beforehand in r²SCAN+rVV10 in VASP. The learned potential PET-MAD ranked its faces and endings, and with D3 chose the arrangement, and but for magnetic metals and some other magnets set the film's thinning and inner displacements and each slab's far face, which DFT holds as they are. r²SCAN+rVV10 in our DFT code (PAW, 480 eV, dipole correction) relaxed up to 6 Å on each side of the interface, and the same atoms of each slab alone, for up to three pairs of endings. The values are those of the pair with the highest work of separation less the cost of its two cuts, which is the potential's less what the bare slabs gain in DFT. Band edges are those of the unstrained bulk crystals in HSE06, plus any spin–orbit shift from r²SCAN in VASP, lined up by the atoms' potentials in each slab's middle, and followed to the interface along any field there.", "check_against_measurements": {"summary": "The barriers were compared with published measurements on 249 pairs, whatever face was measured and with a pair's two barriers related by its measured gap, and were 0.45 eV off for electrons and 0.53 for holes (root mean square), with the largest misses on wide gaps. Their differences between two substrates under one metal beat predicting none, though for electrons only narrowly without the gaps of over 5 eV, but those between two metals on one substrate didn't: they were 0.44 eV off against 0.38, though 70% of those measured at 0.2 eV or more had the right sign. The works were compared with those of 62 pairs, mostly from liquid drops on ceramics or glass and then raised by 28% (the median by which the solid metals' calculated surface energies exceed their liquids' measured surface tensions), and were 0.76 J/m² too high on average, most of all on nitrides, SiC and diamond, and their differences were worse than predicting none (1.04 against 0.54 J/m²). The dipole is unchecked. Where two metals' barriers were calculated to differ by 0.65 eV or more, the measured difference was typically a third of that, so a ranking of metals is the calculation's, and may not hold in real contacts. The 25 electron barriers that were calculated at 0.6 eV or less, with 1.5 eV or more for holes, were 0.5 eV too low on average. About a fifth of the library was added after this comparison: most of its magnets, ordered alloys and semimetals, every crystal of over 24 atoms, and those with Pr, Nd or a noble gas. Eleven electron barriers with those metals, seven of them Cr's, were then 0.77 eV off, or 0.43 without Cr on BN, which was 2.2 eV too low. Three more were stopped unfinished.", "properties": {"electron barrier": {"bar": "missed, with an error in a change of substrate of 0.63 eV, against a bar of 0.40 and 1.31 for predicting no change", "least_change_taken_as_resolved": "0.65 eV"}, "hole barrier": {"bar": "missed, with an error in a change of substrate of 0.80 eV, against a bar of 0.40 and 1.71 for predicting no change", "least_change_taken_as_resolved": "0.8 eV"}}, "failed": {"a barrier's change between two metals on one substrate": "an error of 0.44 eV, against a bar of 0.40 and 0.38 for predicting no change", "work of separation": "an error in a change of 1.04 J/m², against a bar of 0.45 and 0.54 for predicting no change"}}, "known_limit": "Against measurements of liquid metals on crystals with a gap, this method's works of separation did worse than predicting no change. They are those of ideal, clean faces, and can be many times the measured ones, above all on diamond, SiC and nitrides.", "warnings": ["The 4f electrons of Nd are held in the core, as for a trivalent atom, by pslibrary's PAW files with an added f projector that was set by agreement with VASP.", "In real RbNdO₂, 4f levels can lie inside this gap, which may then be narrower by half an eV or more, and neither code has them.", "Nothing tests how far the two crystals would react in time, or whether this interface could be grown. Other faces, endings or oxygen contents can give very different values."], "caution": "Some of these results are doubtful; see the notes after them.", "substrate": {"formula": "RbNdO2", "space_group": "R-3m", "lattice_lengths_A": [3.634, 3.634, 19.558], "face": "(0001)", "cells_in_the_ending": 2, "outer_planes_before_relaxing": "Rb, O₂ at 2.1 Å", "on_the_relaxed_bare_face": "each element's outermost atom lies at a depth of 0.0 Å for Rb, 1.7 Å for O and 2.8 Å for Nd", "hse06_gap_eV": 4.79, "r2scan_rvv10_gap_without_spin_orbit_coupling_eV": 3.8, "spin_orbit_coupling_included": true, "bare_ionisation_energy_eV": 2.56, "bare_electron_affinity_eV": -2.23}, "film": {"formula": "Cs", "space_group": "Im-3m", "lattice_lengths_A": [6.161, 6.161, 6.161], "face": "(100)", "cells_in_the_ending": 1, "outer_planes_before_relaxing": "Cs, Cs at 3.1 Å", "note": "The lattice lengths are the unstrained crystal's, and the bare levels the strained film's.", "bare_work_function_eV": 2.05}, "fit": "3 cells of Cs(100) on 10 of RbNdO₂(0001), with [001] along [1-100], in 114.4 Å² and 132 atoms; the film is strained by +2.2% and −1.7% in the plane and −0.4% along its normal", "values": {"electron_barrier_eV": 0.76, "hole_barrier_eV": 4.03, "work_of_separation_J_per_m2": 0.49, "shortest_distance_across_A": 2.87, "interface_dipole_eV": 3.53}, "standard_errors": {"electron_barrier_eV": 0.21, "hole_barrier_eV": 0.21, "interface_dipole_eV": 0.21}, "definitions": {"electron_barrier_eV": "The substrate's conduction edge less the Fermi level.", "hole_barrier_eV": "The Fermi level less the substrate's valence edge.", "work_of_separation_J_per_m2": "The energy to part the interface into two relaxed slabs, with the film still strained.", "shortest_distance_across_A": "The shortest distance between an atom of the substrate and one of the film.", "interface_dipole_eV": "How far joining raises the film's levels against the substrate's, from where a common vacuum level puts them.", "standard_errors": "Rough allowances for tied endings, a field in a slab, charge in r²SCAN's bands or a semimetal's gap on the k-mesh. They aren't statistical, and leave out the method's own error."}, "search": ["the learned potential PET-MAD, with D3's dispersion, relaxed 32 placings, and has a work of separation of 0.29 J/m² for this one", "RbNdO₂(0001) is made neutral by a partly filled outer plane, and ends, before relaxing and in 2 cells of its face, in Rb, O₂ at 2.1 Å", "the potential has no spin, and was given La in place of Nd"], "other_endings": [], "bonding": "shortest distance across 2.87 Å (Cs–O, the film's atom first); contacts within 1.17 times their covalent radii and 0.7 Å of both atoms' shortest: Cs–O 7.9 per nm² at 2.87–3.18 Å, Cs–Rb 3.5 per nm² at 3.56–3.64 Å", "structure": {"cell_A": [[-5.451, -3.147, 0.0], [9.085, -15.735, 0.0], [0.0, 0.0, 43.2]], "symbols": "Rb O O Nd Nd O O Rb Rb O O Nd Nd O O Rb Rb O O Nd Nd O O Rb Rb O O Nd Nd O O Rb Rb O O Nd Nd O O Rb Rb O O Nd Nd O O Rb Rb O O Nd Nd O O Rb Rb O O Nd Nd O O Rb Rb O O Nd Nd O O Rb Rb O O Nd Nd O O Rb Rb O O Nd Nd O O Rb Rb O O Nd Nd O O Rb Rb O O Nd Nd O O Rb Rb O O Nd Nd O O Rb Rb O O Nd Nd O O Rb Cs Cs Cs Cs Cs Cs Cs Cs Cs Cs Cs Cs", "substrate_atoms": 120, "positions_from_the_learned_potential_A": [[3.43, -12.71, 6.64], [1.87, -13.61, 8.63], [5.33, -13.7, 8.43], [5.44, -11.54, 9.58], [3.62, -14.69, 9.84], [3.67, -12.56, 11.02], [7.2, -12.63, 10.92], [5.45, -13.64, 12.99], [1.82, -13.64, 12.99], [3.63, -14.69, 15.05], [5.45, -11.54, 15.05], [7.27, -12.59, 16.25], [3.63, -12.59, 16.25], [5.45, -13.64, 17.44], [1.82, -13.64, 17.44], [5.45, -11.54, 19.51], [3.63, -14.69, 19.51], [3.62, -12.57, 21.56], [1.85, -15.71, 21.57], [1.83, -13.65, 22.83], [5.48, -13.62, 22.75], [5.41, -11.52, 24.01], [3.72, -14.64, 24.01], [3.79, -12.72, 25.96], [1.61, -9.56, 6.64], [0.05, -10.46, 8.63], [3.52, -10.56, 8.43], [3.63, -8.39, 9.58], [1.8, -11.55, 9.84], [1.85, -9.42, 11.02], [5.38, -9.48, 10.92], [3.63, -10.49, 12.99], [0.0, -10.49, 12.99], [1.82, -11.54, 15.05], [3.63, -8.39, 15.05], [5.45, -9.44, 16.25], [1.82, -9.44, 16.25], [3.63, -10.49, 17.44], [0.0, -10.49, 17.44], [3.63, -8.39, 19.51], [1.82, -11.54, 19.51], [1.79, -9.46, 21.59], [0.01, -12.56, 21.61], [-0.01, -10.5, 22.86], [3.63, -10.49, 22.78], [3.63, -8.4, 24.13], [1.85, -11.55, 24.14], [1.87, -9.45, 26.0], [-0.2, -6.41, 6.64], [-1.77, -7.31, 8.63], [1.7, -7.41, 8.43], [1.81, -5.25, 9.58], [-0.02, -8.4, 9.84], [0.04, -6.27, 11.02], [3.56, -6.33, 10.92], [1.82, -7.34, 12.99], [-1.82, -7.34, 12.99], [-0.0, -8.39, 15.05], [1.82, -5.25, 15.05], [3.63, -6.29, 16.25], [0.0, -6.29, 16.25], [1.82, -7.34, 17.44], [-1.82, -7.34, 17.44], [1.82, -5.25, 19.51], [0.0, -8.39, 19.51], [0.0, -6.32, 21.57], [-1.79, -9.45, 21.61], [-1.82, -7.33, 22.84], [1.81, -7.35, 22.79], [1.81, -5.31, 24.03], [0.01, -8.38, 24.15], [-0.06, -6.13, 26.02], [-2.02, -3.27, 6.64], [-3.58, -4.17, 8.63], [-0.12, -4.26, 8.43], [-0.01, -2.1, 9.58], [-1.84, -5.25, 9.84], [-1.78, -3.12, 11.02], [1.75, -3.19, 10.92], [-0.0, -4.2, 12.99], [-3.63, -4.2, 12.99], [-1.82, -5.25, 15.05], [-0.0, -2.1, 15.05], [1.82, -3.15, 16.25], [-1.82, -3.15, 16.25], [0.0, -4.2, 17.44], [-3.63, -4.2, 17.44], [-0.0, -2.1, 19.51], [-1.82, -5.25, 19.51], [-1.82, -3.17, 21.55], [-3.59, -6.28, 21.58], [-3.63, -4.2, 22.85], [0.03, -4.18, 22.77], [-0.05, -2.07, 24.0], [-1.74, -5.21, 24.03], [-1.71, -3.19, 25.95], [5.25, -15.85, 6.64], [3.68, -16.75, 8.63], [7.15, -16.85, 8.43], [7.26, -14.69, 9.58], [5.43, -17.84, 9.84], [5.49, -15.71, 11.02], [9.02, -15.77, 10.92], [7.27, -16.78, 12.99], [3.63, -16.78, 12.99], [5.45, -17.83, 15.05], [7.27, -14.69, 15.05], [9.08, -15.74, 16.25], [5.45, -15.74, 16.25], [7.27, -16.78, 17.44], [3.63, -16.78, 17.44], [7.27, -14.69, 19.51], [5.45, -17.83, 19.51], [5.43, -15.73, 21.54], [-5.41, -3.13, 21.58], [3.63, -16.78, 22.84], [-1.82, -1.05, 22.73], [7.27, -14.75, 24.0], [5.48, -17.82, 24.12], [5.47, -15.62, 25.95], [0.41, -9.59, 36.56], [1.62, -5.39, 33.5], [0.41, -9.5, 30.63], [0.2, -12.83, 26.29], [-2.62, -4.34, 36.56], [7.68, -15.88, 33.5], [-2.48, -4.41, 30.55], [-1.94, -9.23, 26.25], [3.44, -14.83, 36.56], [4.65, -10.64, 33.5], [3.22, -14.99, 30.34], [3.65, -18.85, 26.25]], "relaxed_positions_A": [[3.43, -12.71, 6.64], [1.87, -13.61, 8.63], [5.33, -13.7, 8.43], [5.44, -11.54, 9.58], [3.62, -14.69, 9.84], [3.67, -12.56, 11.02], [7.2, -12.63, 10.92], [5.45, -13.64, 12.99], [1.82, -13.64, 12.99], [3.63, -14.69, 15.05], [5.45, -11.54, 15.05], [7.27, -12.59, 16.25], [3.63, -12.59, 16.25], [5.45, -13.64, 17.44], [1.82, -13.64, 17.44], [5.45, -11.54, 19.51], [3.63, -14.69, 19.51], [3.62, -12.57, 21.61], [1.85, -15.71, 21.63], [1.83, -13.65, 22.83], [5.48, -13.63, 22.77], [5.41, -11.52, 23.98], [3.71, -14.64, 23.99], [3.78, -12.71, 25.92], [1.61, -9.56, 6.64], [0.05, -10.46, 8.63], [3.52, -10.56, 8.43], [3.63, -8.39, 9.58], [1.8, -11.55, 9.84], [1.85, -9.42, 11.02], [5.38, -9.48, 10.92], [3.63, -10.49, 12.99], [0.0, -10.49, 12.99], [1.82, -11.54, 15.05], [3.63, -8.39, 15.05], [5.45, -9.44, 16.25], [1.82, -9.44, 16.25], [3.63, -10.49, 17.44], [0.0, -10.49, 17.44], [3.63, -8.39, 19.51], [1.82, -11.54, 19.51], [1.8, -9.45, 21.63], [0.01, -12.57, 21.65], [-0.01, -10.49, 22.83], [3.64, -10.49, 22.77], [3.63, -8.39, 24.07], [1.84, -11.54, 24.09], [1.85, -9.43, 25.91], [-0.2, -6.41, 6.64], [-1.77, -7.31, 8.63], [1.7, -7.41, 8.43], [1.81, -5.25, 9.58], [-0.02, -8.4, 9.84], [0.04, -6.27, 11.02], [3.56, -6.33, 10.92], [1.82, -7.34, 12.99], [-1.82, -7.34, 12.99], [0.0, -8.39, 15.05], [1.82, -5.25, 15.05], [3.63, -6.29, 16.25], [0.0, -6.29, 16.25], [1.82, -7.34, 17.44], [-1.82, -7.34, 17.44], [1.82, -5.25, 19.51], [0.0, -8.39, 19.51], [0.0, -6.31, 21.61], [-1.79, -9.44, 21.65], [-1.82, -7.32, 22.83], [1.82, -7.34, 22.77], [1.81, -5.29, 23.98], [0.01, -8.37, 24.09], [-0.06, -6.11, 25.96], [-2.02, -3.27, 6.64], [-3.58, -4.17, 8.63], [-0.12, -4.26, 8.43], [-0.01, -2.1, 9.58], [-1.84, -5.25, 9.84], [-1.78, -3.12, 11.02], [1.75, -3.19, 10.92], [0.0, -4.2, 12.99], [-3.63, -4.2, 12.99], [-1.82, -5.25, 15.05], [0.0, -2.1, 15.05], [1.82, -3.15, 16.25], [-1.82, -3.15, 16.25], [0.0, -4.2, 17.44], [-3.63, -4.2, 17.44], [0.0, -2.1, 19.51], [-1.82, -5.25, 19.51], [-1.82, -3.17, 21.59], [-3.6, -6.28, 21.63], [-3.63, -4.2, 22.83], [0.02, -4.18, 22.77], [-0.06, -2.07, 23.95], [-1.75, -5.21, 23.99], [-1.72, -3.18, 25.89], [5.25, -15.85, 6.64], [3.68, -16.75, 8.63], [7.15, -16.85, 8.43], [7.26, -14.69, 9.58], [5.43, -17.84, 9.84], [5.49, -15.71, 11.02], [9.02, -15.77, 10.92], [7.27, -16.78, 12.99], [3.63, -16.78, 12.99], [5.45, -17.83, 15.05], [7.27, -14.69, 15.05], [9.08, -15.74, 16.25], [5.45, -15.74, 16.25], [7.27, -16.78, 17.44], [3.63, -16.78, 17.44], [7.27, -14.69, 19.51], [5.45, -17.83, 19.51], [5.43, -15.73, 21.59], [-5.42, -3.13, 21.62], [3.63, -16.77, 22.83], [-1.81, -1.05, 22.71], [7.26, -14.75, 23.95], [5.47, -17.82, 24.06], [5.46, -15.63, 25.91], [0.37, -9.66, 36.63], [1.59, -5.46, 33.56], [0.49, -9.55, 30.66], [0.16, -12.82, 26.2], [-2.65, -4.41, 36.63], [7.64, -15.95, 33.56], [-2.59, -4.49, 30.5], [-1.95, -9.2, 26.18], [3.4, -14.9, 36.63], [4.61, -10.71, 33.56], [3.2, -15.03, 30.42], [3.63, -18.87, 26.15]], "largest_force_eV_per_A": 0.057}, "notes_on_the_results": {"warnings": ["The slab of RbNdO₂ carries a field, by which its levels are put 1.41 eV lower at the interface than in its middle. The values are less sure for that.", "Alone, the slab of RbNdO₂ has states deep in its gap, as a face that isn't fully reconstructed does. Its bare levels, the dipole and the work may therefore be far from a real surface's, and so may the line-up where the crystals hardly bond.", "The joined cell has rearranged, moving an atom of Cs in Cs by 2.4 Å, and another search could end elsewhere."]}, "run_times": ["structure search with the learned potential PET-MAD and D3 (132 atoms): 152 s on 16 vCPUs (AMD EPYC).", "r²SCAN+rVV10 potentials and edges of a bulk crystal in our DFT code (4 atoms): 4 s on 16 vCPUs (AMD EPYC).", "HSE06 band edges of a bulk crystal in our DFT code (4 atoms): 22 s on 16 vCPUs (AMD EPYC).", "r²SCAN+rVV10 relaxation of a slab in our DFT code, 2 runs (12 to 132 atoms): 41 to 11,493 s each on 16 vCPUs (Intel Xeon).", "r²SCAN+rVV10 single point of a slab in our DFT code, 2 runs (12 to 132 atoms): 94 to 8,920 s each on 16 vCPUs (Intel Xeon).", "r²SCAN+rVV10 relaxation of a slab in our DFT code (120 atoms): 399 s on 16 vCPUs (AMD EPYC).", "r²SCAN+rVV10 single point of a slab in our DFT code (120 atoms): 237 s on 16 vCPUs (Intel Xeon)."]}